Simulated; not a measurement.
{"property": "segregation of a dopant, solute or vacancy to a planar fault", "host": "AlSb", "host_structure": "zinc-blende", "fault": "intrinsic stacking fault on (1 1 1)", "guest": "interstitial H, at a charge of +1", "series": ["Interstitials at the intrinsic stacking fault on (1 1 1) in zinc-blende AlSb"], "definition": "A segregation energy is that of the cell with the guest at a site, less that with it at the reference, 12.5 Å from the fault's middle. A negative one means that the fault binds the guest. The cell has a uniform background of opposite charge, and no free carriers. The record is for this charge alone, which needn't be the stable one. The fault is polar: in r²SCAN an electron's potential energy steps by +0.006 eV across it, as the height rises towards the cation face. So a positive guest lies 0.006 eV higher anywhere below the fault, until free carriers screen the step. Its energies are shifted to count from the crystal on the other side, with the repeated cell's own field taken out. Every method takes r²SCAN's step, so they agree more than they otherwise would.", "method": "r²SCAN, with plane waves and PAW, in a fixed periodic cell of 192 sites, in which the faults lie 29 Å apart and the guest 15.1 Å from its images. The learned potential PET-MAD, which knows no charge, relaxed 24 starts, in the empty spheres and bonds near the fault and far from it. r²SCAN relaxed every atom from 16 starts, among them the potential's lowest forms, shaken and without symmetry. The plane waves faded out smoothly about a cutoff of 510 eV, with Gaussian smearing of 0.01 eV, and energies are taken to zero width. The k-mesh was 2×2×1, shifted off Γ. The DFT code's search for lower electronic states ran on each final structure, and included magnetic ones. HSE06 and PBEsol repeated the main sites as single points on r²SCAN's structures, at 480 and 480 eV. The structures were scaled by 0.997 for PBEsol, which brings the pure host to that functional's own volume. There is no spin–orbit coupling, and no vibration or temperature. Neighbours are listed out to 3.26 Å, or to 1.22 times the nearest one's distance if that is more.", "known_errors": "No segregation energy has been checked against a measurement. Wider or longer cells moved ten guests' energies by 0.003 eV (3%) on average, and at most by 0.019. A search with about three times the starts, and harder shakes, changed one of 32 cases drawn at random by over 0.01 eV: an interstitial H, by 0.08. None of those guests had a lone pair.", "segregation_energy_on_the_lowest_site_found_in_the_fault's_own_layers_eV": {"r2SCAN": -0.031, "HSE06": -0.032, "PBEsol": -0.034}, "agreement": "The methods agree on the sign. They span 0.003, or 9% of their mean size.", "sites": [{"height_ang": -0.02, "segregation_energy_eV": {"r2SCAN": 0.008}, "r2SCAN": {"neighbours_ang": "1 Sb at 1.769, 1 Al at 1.786", "bader_charge_e": -0.55, "gap_on_a_mesh_that_misses_the_band_edges_eV": 1.1}}, {"height_ang": 1.79, "segregation_energy_eV": {"r2SCAN": -0.031, "HSE06": -0.032, "PBEsol": -0.034}, "r2SCAN": {"neighbours_ang": "1 Sb at 1.776, 1 Al at 1.787", "bader_charge_e": -0.56, "gap_on_a_mesh_that_misses_the_band_edges_eV": 1.22}}, {"height_ang": -1.79, "segregation_energy_eV": {"r2SCAN": -0.014}, "r2SCAN": {"neighbours_ang": "1 Sb at 1.774, 1 Al at 1.783", "bader_charge_e": -0.56, "gap_on_a_mesh_that_misses_the_band_edges_eV": 1.25}}, {"height_ang": -2.43, "segregation_energy_eV": {"r2SCAN": 0.994}, "r2SCAN": {"neighbours_ang": "1 Al at 1.814, 1 Al at 1.825, 1 Sb at 3.008, 1 Al at 3.020, 1 Sb at 3.129, 1 Sb at 3.137, 1 Sb at 3.185, 1 Sb at 3.193", "bader_charge_e": -0.84, "gap_on_a_mesh_that_misses_the_band_edges_eV": 0.05}}, {"height_ang": 3.56, "segregation_energy_eV": {"r2SCAN": 0.017}, "r2SCAN": {"neighbours_ang": "1 Sb at 1.767, 1 Al at 1.785", "bader_charge_e": -0.55, "gap_on_a_mesh_that_misses_the_band_edges_eV": 1.12}}, {"height_ang": -3.58, "segregation_energy_eV": {"r2SCAN": -0.006}, "r2SCAN": {"neighbours_ang": "1 Sb at 1.775, 1 Al at 1.778", "bader_charge_e": -0.56, "gap_on_a_mesh_that_misses_the_band_edges_eV": 1.15}}, {"height_ang": 5.36, "segregation_energy_eV": {"r2SCAN": -0.005}, "r2SCAN": {"neighbours_ang": "1 Sb at 1.772, 1 Al at 1.785", "bader_charge_e": -0.56, "gap_on_a_mesh_that_misses_the_band_edges_eV": 1.21}}, {"height_ang": -5.37, "segregation_energy_eV": {"r2SCAN": 0.017}, "r2SCAN": {"neighbours_ang": "1 Sb at 1.771, 1 Al at 1.779", "bader_charge_e": -0.56, "gap_on_a_mesh_that_misses_the_band_edges_eV": 1.21}}, {"height_ang": 12.32, "segregation_energy_eV": {"r2SCAN": 1.108}, "r2SCAN": {"neighbours_ang": "1 Al at 1.748, 1 Al at 1.901, 2 Al at 2.995, 1 Sb at 3.001, 2 Sb at 3.103, 2 Sb at 3.200", "bader_charge_e": -0.84, "gap_on_a_mesh_that_misses_the_band_edges_eV": 0.02}}, {"height_ang": -12.49, "role": "the reference", "stands_at_eV": 0.006, "r2SCAN": {"neighbours_ang": "1 Sb at 1.773, 1 Al at 1.779", "bader_charge_e": -0.56, "gap_on_a_mesh_that_misses_the_band_edges_eV": 1.15}}, {"height_ang": -14.28, "segregation_energy_eV": {"r2SCAN": 0.011}, "r2SCAN": {"neighbours_ang": "1 Sb at 1.772, 1 Al at 1.778", "bader_charge_e": -0.56, "gap_on_a_mesh_that_misses_the_band_edges_eV": 1.11}}], "clean_fault_r2SCAN": {"energy_mJ_per_m2": 29.1, "expansion_along_the_normal_ang": 0.032, "volume_for_each_site_ang3": 29.51}, "perfect_crystal_r2SCAN": {"space_group": "F-43m (216)", "unstrained_cell_to_which_the_indices_refer": {"a_ang": 6.178, "b_ang": 6.178, "c_ang": 6.178, "alpha": 90.0, "beta": 90.0, "gamma": 90.0}, "bulk_modulus_at_fixed_shape_and_sites_GPa": 56, "unstrained_gap_eV": 1.5}, "structures_r2SCAN": {"about": "The atoms are those nearest the guest, in Å from it, with z along the fault's normal.", "cell_ang": [[13.105, -7.566, 0.0], [0.0, 15.133, 0.0], [0.0, 0.0, 28.567]], "at_a_height_of_1.79_ang": ["H 0.000 0.000 0.000", "Sb 0.000 0.001 1.776", "Al -0.001 0.001 -1.787", "Sb 2.243 -1.295 -2.277", "Sb -2.245 -1.295 -2.277", "Sb -0.001 2.592 -2.277", "Al -2.291 -1.322 2.305", "Al 2.291 -1.322 2.305", "Al 0.000 2.647 2.304", "Sb 4.384 0.012 1.342", "Sb -2.183 -3.802 1.342", "Sb 2.183 -3.802 1.342", "Sb 2.202 3.793 1.342", "Sb -4.385 0.012 1.342", "Sb -2.203 3.793 1.342", "Al 2.180 -3.809 -1.343", "Al 4.389 0.017 -1.344", "Al -2.182 -3.809 -1.343", "Al 2.208 3.794 -1.344", "Al -4.391 0.017 -1.343", "Al -2.210 3.794 -1.343"], "at_the_reference": ["H 0.000 0.000 0.000", "Sb 0.001 0.001 1.773", "Al 0.000 0.000 -1.779", "Sb 0.000 -2.586 -2.279", "Sb -2.240 1.294 -2.279", "Sb 2.240 1.294 -2.279", "Al -2.291 -1.323 2.295", "Al 2.293 -1.323 2.295", "Al 0.001 2.647 2.295", "Sb -2.182 -3.800 1.326", "Sb 2.183 -3.800 1.326", "Sb -4.382 0.010 1.326", "Sb -2.199 3.791 1.326", "Sb 2.200 3.791 1.326", "Sb 4.383 0.010 1.326", "Al -2.211 -3.788 -1.350", "Al 2.212 -3.788 -1.350", "Al -4.386 -0.020 -1.350", "Al 2.176 3.810 -1.350", "Al 4.387 -0.020 -1.350", "Al -2.175 3.810 -1.350"]}, "run_times": ["r²SCAN relaxation of the perfect crystal, in the DFT code (2 atoms): 8 s on 8 vCPUs (AMD EPYC).", "r²SCAN relaxation of a fault, with single points of it and of the perfect crystal, in the DFT code, 2 runs (16 to 28 atoms): 30 to 77 s each on 16 vCPUs (AMD EPYC).", "a search of a guest's sites and forms on the learned potential PET-MAD (192 atoms): 187 s on 16 vCPUs (AMD EPYC).", "r²SCAN runs of the wide cell without a guest, in the DFT code, 2 runs (192 atoms): 76 to 117 s each on 16 vCPUs (AMD EPYC, Intel Xeon).", "r²SCAN relaxation and single point of a guest at one site, in the DFT code, 16 runs (193 atoms): 429 to 3,105 s each on 16 vCPUs (AMD EPYC, Intel Xeon).", "HSE06 single points on r²SCAN's structures, in the DFT code (193 atoms): 1,544 s on 32 vCPUs (Intel Xeon).", "PBEsol search for the perfect crystal's volume, in the DFT code (2 atoms): 4 s on 8 vCPUs (AMD EPYC).", "PBEsol single points on r²SCAN's structures, in the DFT code, 2 runs (193 atoms): 259 to 273 s each on 16 vCPUs (AMD EPYC, Intel Xeon)."]}